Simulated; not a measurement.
{"formula": "Nb12Sn3As", "space_group": "Pmmm", "property": "orbital make-up of the electronic states", "method": {"name": "r²SCAN, with Löwdin's projections of the states", "program": "our DFT code", "known_error": "In our tests on 61 crystals, our DFT code and VASP agreed within 0.05 eV on a centre and 1 point on a share nine times in ten, but another choice of orbitals often changes a share by 10 to 60% of itself, and typically moves a centre by 0.1 eV, or by 0.3 for an early metal's d and 0.7 for a metal's p."}, "notes": ["Our DFT code projects the states on free atoms' orbitals, made orthogonal by Löwdin's method, and our own script averages over energy, so counts and shares are approximate.", "A shell's centre is the mean energy of the middle 80% of its filled states, over all its element's atoms, and its marks are the means around their 10% and 90% points. Its count includes its share of the bonds, so a formally empty shell has one too.", "Energies are from the Fermi level, and states are counted down to −17 eV. A shell may have gaps between its marks, so its centre is a mean and needn't be a level. Weight in a distant band can pull a mark far out, and the centre too.", "Densities of states are of both spins, and are converged to about 5%, except beside narrow peaks and in dips. Those at the Fermi level are averaged over about 0.1 eV, so beside a steep edge they take in its tail.", "The rest of the states lies in shells that aren't named, such as most elements' outer s, or in no orbital, as between the atoms. Most metals' empty p shells aren't projected on, so their neighbours' counts and shares take in part of that weight.", "These states are calculated without spin–orbit coupling, which would split Sn 5p."], "values": {"filled_shells": {"Nb 4d": {"electrons_per_atom": 4.3, "centre_eV": -1.8, "lower_mark_eV": -4.3, "upper_mark_eV": -0.3}, "Sn 5s": {"electrons_per_atom": 1.2, "centre_eV": -8.34, "lower_mark_eV": -8.9, "upper_mark_eV": -5.7}, "Sn 5p": {"electrons_per_atom": 2.8, "centre_eV": -3.15, "lower_mark_eV": -4.7, "upper_mark_eV": -0.9}, "As 4s": {"electrons_per_atom": 1.5, "centre_eV": -11.97, "lower_mark_eV": -12.1, "upper_mark_eV": -9.2}, "As 4p": {"electrons_per_atom": 3.5, "centre_eV": -4.36, "lower_mark_eV": -5.3, "upper_mark_eV": -1.8}}, "states_at_the_fermi_level_per_eV_per_atom": 1.2, "mean_states_per_eV_per_atom_in_ranges_from_the_fermi_level": {"−1.5 to 0 eV": 1.04, "−0.3 to 0 eV": 1.42, "0 to 0.3 eV": 0.68, "0 to 1.5 eV": 0.48}, "shares_at_the_fermi_level_percent": {"Nb 4d": 85, "Sn 5p": 5, "As 4p": 1, "Sn 5s": 1, "the rest": 8}, "states_at_the_fermi_level_per_eV_per_atom_of_its_element": {"Nb 4d": 1.37, "Sn 5s": 0.033, "Sn 5p": 0.31, "As 4s": 0.031, "As 4p": 0.16}}, "structure": {"cell": {"a": 5.262, "b": 5.244, "c": 10.556}, "sites": [["Nb", "2m", 0, 0.2474, 0], ["Nb", "2n", 0, 0.2556, 0.5], ["Nb", "2s", 0.5, 0, 0.1264], ["Nb", "2s", 0.5, 0, 0.3787], ["Nb", "4x", 0.2566, 0.5, 0.2579], ["Sn", "1f", 0.5, 0.5, 0], ["Sn", "2q", 0, 0, 0.2502], ["As", "1h", 0.5, 0.5, 0.5]], "relaxed_in": "r²SCAN", "starting_structure": "a guess, made by putting other elements into a known structure and scaling its cell"}, "ground_state": {"method": "r²SCAN", "program": "our DFT code", "energy_above_hull_meV_per_atom": 26, "magnetic_order": "none"}, "notes_on_the_results": {"notes": ["Within 1.5 eV of the Fermi level the density of states, per eV and atom and averaged over about 0.1 eV, is highest (1.46) at −0.15 eV. It stays above half of that from −0.88 to +0.13 eV. Within 1.5 eV of the Fermi level it is lowest (0.27) at +0.40 eV."]}, "run_times": {"this_property": ["Our DFT code, r²SCAN single point with density of states (16 atoms, 196 k-points, 1,183-point k-mesh for the density of states): 82 s on 16 vCPUs (Intel Xeon)."]}}